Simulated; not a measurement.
{"material": "Pm-3m LaPd₃(111) on P-3c1 Mg₄Ta₂O₉(0001)", "family": "metals on semiconductors and insulators", "design": {"substrate": "Mg4Ta2O9", "film": "LaPd3", "fit": 1}, "method": "One abrupt interface between two stoichiometric slabs in vacuum, at 0 K, with the film strained to the substrate. Indices are on the axes of each space group's standard setting. Each crystal was relaxed beforehand in r²SCAN+rVV10 in VASP. The learned potential PET-MAD ranked its faces and endings, and with D3 chose the arrangement, and but for magnetic metals and some other magnets set the film's thinning and inner displacements and each slab's far face, which DFT holds as they are. r²SCAN+rVV10 in our DFT code (PAW, 480 eV, dipole correction) relaxed up to 6 Å on each side of the interface, and the same atoms of each slab alone, for up to three pairs of endings. The values are those of the pair with the highest work of separation less the cost of its two cuts, which is the potential's less what the bare slabs gain in DFT. Band edges are those of the unstrained bulk crystals in HSE06, plus any spin–orbit shift from r²SCAN in VASP, lined up by the atoms' potentials in each slab's middle, and followed to the interface along any field there.", "check_against_measurements": {"summary": "The barriers were compared with published measurements on 249 pairs, whatever face was measured and with a pair's two barriers related by its measured gap, and were 0.45 eV off for electrons and 0.53 for holes (root mean square), with the largest misses on wide gaps. Their differences between two substrates under one metal beat predicting none, though for electrons only narrowly without the gaps of over 5 eV, but those between two metals on one substrate didn't: they were 0.44 eV off against 0.38, though 70% of those measured at 0.2 eV or more had the right sign. The works were compared with those of 62 pairs, mostly from liquid drops on ceramics or glass and then raised by 28% (the median by which the solid metals' calculated surface energies exceed their liquids' measured surface tensions), and were 0.76 J/m² too high on average, most of all on nitrides, SiC and diamond, and their differences were worse than predicting none (1.04 against 0.54 J/m²). The dipole is unchecked. Where two metals' barriers were calculated to differ by 0.65 eV or more, the measured difference was typically a third of that, so a ranking of metals is the calculation's, and may not hold in real contacts. The 25 electron barriers that were calculated at 0.6 eV or less, with 1.5 eV or more for holes, were 0.5 eV too low on average. About a fifth of the library was added after this comparison: most of its magnets, ordered alloys and semimetals, every crystal of over 24 atoms, and those with Pr, Nd or a noble gas. Eleven electron barriers with those metals, seven of them Cr's, were then 0.77 eV off, or 0.43 without Cr on BN, which was 2.2 eV too low. Three more were stopped unfinished.", "properties": {"electron barrier": {"bar": "missed, with an error in a change of substrate of 0.63 eV, against a bar of 0.40 and 1.31 for predicting no change", "least_change_taken_as_resolved": "0.65 eV"}, "hole barrier": {"bar": "missed, with an error in a change of substrate of 0.80 eV, against a bar of 0.40 and 1.71 for predicting no change", "least_change_taken_as_resolved": "0.8 eV"}}, "failed": {"a barrier's change between two metals on one substrate": "an error of 0.44 eV, against a bar of 0.40 and 0.38 for predicting no change", "work of separation": "an error in a change of 1.04 J/m², against a bar of 0.45 and 0.54 for predicting no change"}}, "known_limit": "Against measurements of liquid metals on crystals with a gap, this method's works of separation did worse than predicting no change. They are those of ideal, clean faces, and can be many times the measured ones, above all on diamond, SiC and nitrides.", "warnings": ["Only those faces of Mg₄Ta₂O₉ that have small cells were tried, so it may have one of lower energy.", "Nothing tests how far the two crystals would react in time, or whether this interface could be grown. Other faces, endings or oxygen contents can give very different values."], "caution": "Some of these results are doubtful; see the notes after them.", "substrate": {"formula": "Mg4Ta2O9", "space_group": "P-3c1", "lattice_lengths_A": [5.135, 5.135, 13.96], "face": "(0001)", "cells_in_the_ending": 1, "outer_planes_before_relaxing": "Mg, O₃ at 1.0 Å, Ta at 1.8 Å, Mg at 2.4 Å", "on_the_relaxed_bare_face": "each element's outermost atom lies at a depth of 0.0 Å for Mg, 0.3 Å for O and 1.2 Å for Ta", "hse06_gap_eV": 5.89, "r2scan_rvv10_gap_without_spin_orbit_coupling_eV": 4.82, "spin_orbit_coupling_included": true, "bare_ionisation_energy_eV": 6.44, "bare_electron_affinity_eV": 0.55}, "film": {"formula": "LaPd3", "space_group": "Pm-3m", "lattice_lengths_A": [4.184, 4.184, 4.184], "face": "(111)", "cells_in_the_ending": 1, "outer_planes_before_relaxing": "LaPd₃, LaPd₃ at 2.4 Å", "on_the_relaxed_bare_face": "each element's outermost atom lies at a depth of 0.0 Å for La and 0.3 Å for Pd", "note": "The lattice lengths are the unstrained crystal's, and the bare levels the strained film's.", "bare_work_function_eV": 3.69}, "fit": "3 cells of LaPd₃(111) on 4 of Mg₄Ta₂O₉(0001), with [11-2] along [11-20], in 91.4 Å² and 240 atoms; the film is strained by +0.2% and +0.2% in the plane and −0.1% along its normal", "values": {"electron_barrier_eV": 1.48, "hole_barrier_eV": 4.4, "work_of_separation_J_per_m2": 1.24, "shortest_distance_across_A": 2.5, "interface_dipole_eV": 1.65}, "standard_errors": {}, "definitions": {"electron_barrier_eV": "The substrate's conduction edge less the Fermi level.", "hole_barrier_eV": "The Fermi level less the substrate's valence edge.", "work_of_separation_J_per_m2": "The energy to part the interface into two relaxed slabs, with the film still strained.", "shortest_distance_across_A": "The shortest distance between an atom of the substrate and one of the film.", "interface_dipole_eV": "How far joining raises the film's levels against the substrate's, from where a common vacuum level puts them."}, "search": ["the learned potential PET-MAD, with D3's dispersion, relaxed 32 placings, and has a work of separation of 1.38 J/m² for this one", "Mg₄Ta₂O₉ ends, before relaxing and in one cell of its face, in Mg, O₃ at 1.0 Å, Ta at 1.8 Å, Mg at 2.4 Å", "LaPd₃ ends, before relaxing and in one cell of its face, in LaPd₃, LaPd₃ at 2.4 Å"], "other_endings": [], "bonding": "shortest distance across 2.50 Å (Pd–Mg, the film's atom first); contacts within 1.17 times their covalent radii and 0.7 Å of both atoms' shortest: Pd–Mg 3.3 per nm² at 2.50 Å, La–O 9.9 per nm² at 2.76–3.18 Å, La–Mg 1.1 per nm² at 3.23 Å, La–Ta 1.1 per nm² at 3.59 Å", "structure": {"cell_A": [[10.271, 0.0, 0.0], [-5.135, 8.895, 0.0], [0.0, 0.0, 44.8]], "symbols": "Mg O O O Ta Mg O O O Mg Ta O O O Mg Mg O O O Ta Mg O O O Mg Ta O O O Mg Mg O O O Ta Mg O O O Mg Ta O O O Mg Mg O O O Ta Mg O O O Mg Ta O O O Mg Mg O O O Ta Mg O O O Mg Ta O O O Mg Mg O O O Ta Mg O O O Mg Ta O O O Mg Mg O O O Ta Mg O O O Mg Ta O O O Mg Mg O O O Ta Mg O O O Mg Ta O O O Mg Mg O O O Ta Mg O O O Mg Ta O O O Mg Mg O O O Ta Mg O O O Mg Ta O O O Mg Mg O O O Ta Mg O O O Mg Ta O O O Mg Mg O O O Ta Mg O O O Mg Ta O O O Mg La Pd Pd Pd La Pd Pd Pd La Pd Pd Pd La Pd Pd Pd La Pd Pd Pd La Pd Pd Pd La Pd Pd Pd La Pd Pd Pd La Pd Pd Pd La Pd Pd Pd La Pd Pd Pd La Pd Pd Pd La Pd Pd Pd La Pd Pd Pd La Pd Pd Pd", "substrate_atoms": 180, "positions_from_the_learned_potential_A": [[-0.0, 2.96, 6.58], [4.19, 1.39, 6.97], [1.68, 0.12, 6.97], [1.84, 2.93, 6.97], [5.13, 8.89, 7.8], [2.57, 1.48, 8.33], [8.45, 3.15, 9.29], [0.75, 1.3, 9.29], [-1.5, 8.89, 9.29], [-0.0, 2.96, 10.16], [-5.13, 8.89, 10.78], [1.6, 3.02, 11.6], [-0.85, 4.32, 11.6], [-0.75, 1.55, 11.6], [2.57, 1.48, 12.55], [0.0, 2.96, 13.01], [0.97, 1.42, 13.96], [3.42, 0.13, 13.96], [3.32, 2.9, 13.96], [0.0, 0.0, 14.77], [2.57, 1.48, 15.44], [-0.74, 1.29, 16.27], [1.82, 3.16, 16.27], [1.49, 0.0, 16.27], [0.0, 2.96, 17.1], [0.0, 0.0, 17.77], [-1.6, 3.02, 18.58], [0.85, 4.32, 18.58], [0.75, 1.55, 18.58], [2.57, 1.48, 19.53], [0.0, 2.96, 19.99], [4.17, 1.42, 20.94], [1.72, 0.13, 20.94], [1.82, 2.9, 20.94], [-0.0, 0.01, 21.77], [2.58, 1.47, 22.42], [-1.83, 3.18, 23.24], [0.73, 1.27, 23.24], [-1.5, 8.86, 23.22], [-0.0, 2.97, 24.16], [-0.02, 0.04, 24.81], [1.59, 3.01, 25.62], [-0.83, 4.32, 25.62], [-0.76, 1.57, 25.61], [2.62, 1.47, 26.27], [-2.57, 7.41, 6.58], [1.62, 5.83, 6.97], [-0.89, 4.57, 6.97], [-0.73, 7.37, 6.97], [7.7, 4.44, 7.8], [-0.0, 5.93, 8.33], [5.88, 7.6, 9.29], [-1.82, 5.75, 9.29], [1.07, 4.44, 9.29], [-2.57, 7.41, 10.16], [-2.57, 4.45, 10.78], [-0.97, 7.47, 11.6], [-3.42, 8.77, 11.6], [-3.32, 6.0, 11.6], [0.0, 5.93, 12.55], [-2.57, 7.41, 13.01], [-1.6, 5.87, 13.96], [0.85, 4.57, 13.96], [0.75, 7.34, 13.96], [-2.57, 4.45, 14.77], [0.0, 5.93, 15.44], [-3.31, 5.73, 16.27], [-0.74, 7.61, 16.27], [-1.08, 4.45, 16.27], [-2.57, 7.41, 17.1], [-2.57, 4.45, 17.77], [-4.17, 7.47, 18.58], [-1.72, 8.77, 18.58], [-1.82, 6.0, 18.58], [0.0, 5.93, 19.53], [-2.57, 7.41, 19.99], [1.6, 5.87, 20.94], [-0.85, 4.57, 20.94], [-0.75, 7.34, 20.94], [-2.55, 4.44, 21.77], [0.0, 5.95, 22.42], [5.83, 7.49, 23.31], [-1.82, 5.73, 23.29], [1.1, 4.45, 23.24], [-2.56, 7.43, 24.24], [-2.53, 4.45, 24.81], [-0.93, 7.53, 25.58], [-3.43, 8.85, 25.46], [6.85, 5.92, 25.58], [-0.01, 5.99, 26.27], [5.13, 2.96, 6.58], [9.32, 1.39, 6.97], [6.81, 0.12, 6.97], [6.97, 2.93, 6.97], [-0.0, 8.89, 7.8], [7.7, 1.48, 8.33], [3.32, 3.15, 9.29], [5.88, 1.3, 9.29], [3.64, 8.89, 9.29], [5.13, 2.96, 10.16], [0.0, 8.89, 10.78], [6.73, 3.02, 11.6], [4.28, 4.32, 11.6], [4.39, 1.55, 11.6], [7.7, 1.48, 12.55], [5.14, 2.96, 13.01], [6.1, 1.42, 13.96], [8.55, 0.13, 13.96], [8.45, 2.9, 13.96], [5.14, 0.0, 14.77], [7.7, 1.48, 15.44], [4.39, 1.29, 16.27], [6.96, 3.16, 16.27], [6.62, 0.0, 16.27], [5.14, 2.96, 17.1], [5.14, 0.0, 17.77], [3.54, 3.02, 18.58], [5.99, 4.32, 18.58], [5.88, 1.55, 18.58], [7.7, 1.48, 19.53], [5.14, 2.96, 19.99], [9.3, 1.42, 20.94], [6.85, 0.13, 20.94], [6.95, 2.9, 20.94], [0.0, 8.89, 21.73], [7.69, 1.48, 22.42], [3.3, 3.16, 23.29], [5.85, 1.32, 23.22], [8.78, 0.01, 23.28], [5.14, 2.95, 24.24], [5.13, 0.0, 24.69], [6.81, 3.0, 25.46], [4.27, 4.46, 25.58], [4.42, 1.5, 25.58], [7.66, 1.45, 26.26], [2.57, 7.41, 6.58], [6.76, 5.83, 6.97], [4.24, 4.57, 6.97], [4.4, 7.37, 6.97], [2.57, 4.44, 7.8], [5.13, 5.93, 8.33], [0.75, 7.6, 9.29], [3.31, 5.75, 9.29], [6.2, 4.44, 9.29], [2.57, 7.41, 10.16], [2.57, 4.45, 10.78], [4.17, 7.47, 11.6], [1.72, 8.77, 11.6], [1.82, 6.0, 11.6], [5.14, 5.93, 12.55], [2.57, 7.41, 13.01], [3.54, 5.87, 13.96], [5.99, 4.57, 13.96], [5.88, 7.34, 13.96], [2.57, 4.45, 14.77], [5.14, 5.93, 15.44], [1.82, 5.73, 16.27], [4.39, 7.61, 16.27], [4.05, 4.45, 16.27], [2.57, 7.41, 17.1], [2.57, 4.45, 17.77], [0.97, 7.47, 18.58], [3.42, 8.77, 18.58], [3.32, 6.0, 18.58], [5.14, 5.93, 19.53], [2.57, 7.41, 19.99], [6.73, 5.87, 20.94], [4.28, 4.57, 20.94], [4.39, 7.34, 20.94], [2.56, 4.43, 21.77], [5.13, 5.93, 22.15], [0.78, 7.62, 23.22], [3.44, 5.76, 23.31], [6.14, 4.55, 23.31], [2.54, 7.42, 24.24], [2.55, 4.42, 24.81], [4.29, 7.42, 25.58], [1.65, 8.77, 25.58], [1.75, 5.96, 25.46], [5.13, 5.93, 24.59], [3.43, 8.89, 38.22], [6.01, 4.42, 37.99], [6.02, 1.49, 37.99], [8.55, 2.96, 37.99], [0.01, 2.96, 35.67], [7.74, 1.44, 35.68], [-2.53, 4.47, 35.69], [5.11, 8.89, 35.69], [6.86, 2.95, 33.27], [4.29, 7.4, 33.27], [-0.84, 1.47, 33.27], [1.73, 8.88, 33.27], [3.46, 8.86, 30.89], [5.98, 4.48, 30.83], [5.96, 1.44, 30.92], [-1.63, 2.99, 30.91], [0.01, 2.97, 27.87], [7.68, 1.59, 28.75], [2.57, 7.38, 28.57], [0.03, 0.01, 28.57], [3.43, 2.96, 38.22], [0.88, 7.39, 37.99], [0.88, 4.46, 37.99], [3.41, 5.92, 37.99], [5.15, 5.92, 35.67], [2.6, 4.4, 35.68], [2.6, 7.44, 35.69], [5.11, 2.96, 35.69], [1.73, 5.92, 33.27], [4.29, 1.47, 33.27], [4.29, 4.44, 33.27], [1.73, 2.95, 33.27], [3.45, 2.99, 30.89], [0.86, 7.46, 30.92], [0.86, 4.36, 30.91], [3.49, 5.92, 30.82], [5.14, 5.93, 27.8], [2.55, 4.44, 28.58], [2.49, 1.39, 28.76], [5.18, 2.96, 28.57], [-1.7, 5.93, 38.22], [0.88, 1.46, 37.99], [-4.25, 7.42, 37.99], [-1.72, 8.89, 37.99], [0.01, 8.89, 35.67], [-2.53, 7.37, 35.68], [2.6, 1.51, 35.69], [-0.02, 5.92, 35.69], [-3.41, 8.88, 33.27], [-0.84, 4.44, 33.27], [-0.84, 7.4, 33.27], [-3.41, 5.92, 33.27], [-1.74, 5.91, 30.9], [0.8, 1.52, 30.91], [5.98, 7.36, 30.82], [-1.64, 8.86, 30.92], [5.14, 0.0, 28.28], [-2.58, 7.43, 28.57], [-2.55, 4.42, 28.58], [0.13, 5.9, 28.76]], "relaxed_positions_A": [[-0.0, 2.96, 6.58], [4.19, 1.39, 6.97], [1.68, 0.12, 6.97], [1.84, 2.93, 6.97], [5.13, 8.89, 7.8], [2.57, 1.48, 8.33], [8.45, 3.15, 9.29], [0.75, 1.3, 9.29], [-1.5, 8.89, 9.29], [-0.0, 2.96, 10.16], [-5.13, 8.89, 10.78], [1.6, 3.02, 11.6], [-0.85, 4.32, 11.6], [-0.75, 1.55, 11.6], [2.57, 1.48, 12.55], [0.0, 2.96, 13.01], [0.97, 1.42, 13.96], [3.42, 0.13, 13.96], [3.32, 2.9, 13.96], [0.0, 0.0, 14.77], [2.57, 1.48, 15.44], [-0.74, 1.29, 16.27], [1.82, 3.16, 16.27], [1.49, 0.0, 16.27], [0.0, 2.96, 17.1], [0.0, 0.0, 17.77], [-1.6, 3.02, 18.58], [0.85, 4.32, 18.58], [0.75, 1.55, 18.58], [2.57, 1.48, 19.53], [0.0, 2.96, 19.99], [4.17, 1.42, 20.94], [1.72, 0.13, 20.94], [1.82, 2.9, 20.94], [-0.01, 0.02, 21.78], [2.58, 1.47, 22.43], [-1.83, 3.17, 23.24], [0.73, 1.27, 23.25], [-1.5, 8.85, 23.22], [-0.0, 2.96, 24.18], [-0.01, 0.03, 24.82], [1.58, 3.02, 25.63], [-0.84, 4.31, 25.64], [-0.75, 1.56, 25.64], [2.64, 1.49, 26.29], [-2.57, 7.41, 6.58], [1.62, 5.83, 6.97], [-0.89, 4.57, 6.97], [-0.73, 7.37, 6.97], [7.7, 4.44, 7.8], [-0.0, 5.93, 8.33], [5.88, 7.6, 9.29], [-1.82, 5.75, 9.29], [1.07, 4.44, 9.29], [-2.57, 7.41, 10.16], [-2.57, 4.45, 10.78], [-0.97, 7.47, 11.6], [-3.42, 8.77, 11.6], [-3.32, 6.0, 11.6], [0.0, 5.93, 12.55], [-2.57, 7.41, 13.01], [-1.6, 5.87, 13.96], [0.85, 4.57, 13.96], [0.75, 7.34, 13.96], [-2.57, 4.45, 14.77], [0.0, 5.93, 15.44], [-3.31, 5.73, 16.27], [-0.74, 7.61, 16.27], [-1.08, 4.45, 16.27], [-2.57, 7.41, 17.1], [-2.57, 4.45, 17.77], [-4.17, 7.47, 18.58], [-1.72, 8.77, 18.58], [-1.82, 6.0, 18.58], [0.0, 5.93, 19.53], [-2.57, 7.41, 19.99], [1.6, 5.87, 20.94], [-0.85, 4.57, 20.94], [-0.75, 7.34, 20.94], [-2.55, 4.44, 21.78], [0.0, 5.95, 22.43], [5.83, 7.49, 23.31], [-1.82, 5.73, 23.29], [1.1, 4.45, 23.24], [-2.56, 7.42, 24.27], [-2.53, 4.44, 24.81], [-0.94, 7.53, 25.58], [-3.42, 8.86, 25.47], [6.85, 5.91, 25.58], [-0.04, 5.98, 26.3], [5.13, 2.96, 6.58], [9.32, 1.39, 6.97], [6.81, 0.12, 6.97], [6.97, 2.93, 6.97], [-0.0, 8.89, 7.8], [7.7, 1.48, 8.33], [3.32, 3.15, 9.29], [5.88, 1.3, 9.29], [3.64, 8.89, 9.29], [5.13, 2.96, 10.16], [0.0, 8.89, 10.78], [6.73, 3.02, 11.6], [4.28, 4.32, 11.6], [4.39, 1.55, 11.6], [7.7, 1.48, 12.55], [5.14, 2.96, 13.01], [6.1, 1.42, 13.96], [8.55, 0.13, 13.96], [8.45, 2.9, 13.96], [5.14, 0.0, 14.77], [7.7, 1.48, 15.44], [4.39, 1.29, 16.27], [6.96, 3.16, 16.27], [6.62, 0.0, 16.27], [5.14, 2.96, 17.1], [5.14, 0.0, 17.77], [3.54, 3.02, 18.58], [5.99, 4.32, 18.58], [5.88, 1.55, 18.58], [7.7, 1.48, 19.53], [5.14, 2.96, 19.99], [9.3, 1.42, 20.94], [6.85, 0.13, 20.94], [6.95, 2.9, 20.94], [0.0, 8.89, 21.74], [7.68, 1.48, 22.43], [3.3, 3.15, 23.29], [5.85, 1.32, 23.22], [8.78, 0.01, 23.29], [5.14, 2.94, 24.27], [5.14, -0.0, 24.69], [6.82, 2.97, 25.47], [4.26, 4.45, 25.58], [4.42, 1.49, 25.58], [7.67, 1.42, 26.3], [2.57, 7.41, 6.58], [6.76, 5.83, 6.97], [4.24, 4.57, 6.97], [4.4, 7.37, 6.97], [2.57, 4.44, 7.8], [5.13, 5.93, 8.33], [0.75, 7.6, 9.29], [3.31, 5.75, 9.29], [6.2, 4.44, 9.29], [2.57, 7.41, 10.16], [2.57, 4.45, 10.78], [4.17, 7.47, 11.6], [1.72, 8.77, 11.6], [1.82, 6.0, 11.6], [5.14, 5.93, 12.55], [2.57, 7.41, 13.01], [3.54, 5.87, 13.96], [5.99, 4.57, 13.96], [5.88, 7.34, 13.96], [2.57, 4.45, 14.77], [5.14, 5.93, 15.44], [1.82, 5.73, 16.27], [4.39, 7.61, 16.27], [4.05, 4.45, 16.27], [2.57, 7.41, 17.1], [2.57, 4.45, 17.77], [0.97, 7.47, 18.58], [3.42, 8.77, 18.58], [3.32, 6.0, 18.58], [5.14, 5.93, 19.53], [2.57, 7.41, 19.99], [6.73, 5.87, 20.94], [4.28, 4.57, 20.94], [4.39, 7.34, 20.94], [2.56, 4.43, 21.78], [5.14, 5.93, 22.16], [0.78, 7.61, 23.22], [3.43, 5.75, 23.31], [6.14, 4.54, 23.31], [2.55, 7.41, 24.27], [2.54, 4.42, 24.82], [4.29, 7.42, 25.58], [1.65, 8.76, 25.58], [1.73, 5.95, 25.47], [5.13, 5.93, 24.61], [3.44, 8.92, 38.27], [6.02, 4.45, 38.04], [6.02, 1.52, 38.04], [8.55, 2.99, 38.04], [0.02, 2.98, 35.72], [7.74, 1.47, 35.74], [-2.53, 4.5, 35.74], [5.12, 8.91, 35.74], [6.87, 2.98, 33.32], [4.3, 7.43, 33.32], [-0.84, 1.5, 33.32], [1.73, 8.91, 33.32], [3.47, 8.88, 30.94], [5.98, 4.5, 30.85], [5.96, 1.46, 30.95], [-1.62, 3.01, 30.94], [0.0, 2.96, 27.89], [7.66, 1.63, 28.78], [2.58, 7.41, 28.6], [0.03, 0.01, 28.61], [3.44, 2.99, 38.27], [0.88, 7.41, 38.04], [0.89, 4.49, 38.04], [3.42, 5.95, 38.04], [5.15, 5.95, 35.72], [2.61, 4.43, 35.74], [2.61, 7.47, 35.74], [5.12, 2.98, 35.74], [1.73, 5.95, 33.32], [4.3, 1.5, 33.32], [4.3, 4.46, 33.32], [1.73, 2.98, 33.32], [3.45, 3.02, 30.94], [0.87, 7.49, 30.95], [0.86, 4.38, 30.94], [3.49, 5.95, 30.85], [5.14, 5.92, 27.84], [2.56, 4.45, 28.6], [2.49, 1.39, 28.78], [5.17, 2.97, 28.6], [-1.69, 5.96, 38.27], [0.88, 1.48, 38.04], [-4.25, 7.45, 38.04], [-1.72, 8.92, 38.04], [0.02, 8.91, 35.72], [-2.53, 7.4, 35.74], [2.61, 1.54, 35.74], [-0.02, 5.95, 35.74], [-3.4, 8.91, 33.32], [-0.84, 4.46, 33.32], [-0.84, 7.43, 33.32], [-3.4, 5.95, 33.32], [-1.73, 5.93, 30.94], [0.82, 1.54, 30.94], [5.98, 7.37, 30.86], [-1.64, 8.88, 30.95], [5.14, -0.01, 28.28], [-2.58, 7.44, 28.61], [-2.54, 4.45, 28.61], [0.16, 5.91, 28.79]], "largest_force_eV_per_A": 0.061}, "notes_on_the_results": {"warnings": ["The joined cell has rearranged, moving an atom of Mg in Mg₄Ta₂O₉ by 1.9 Å, and another search could end elsewhere."]}, "run_times": ["structure search with the learned potential PET-MAD and D3 (240 atoms): 709 s on 16 vCPUs (AMD EPYC).", "r²SCAN+rVV10 potentials and edges of a bulk crystal in our DFT code (30 atoms): 8 s on 16 vCPUs (AMD EPYC).", "HSE06 band edges of a bulk crystal in our DFT code (30 atoms): 26 s on 60 vCPUs (AMD EPYC).", "r²SCAN+rVV10 relaxation of a slab in our DFT code, 3 runs (60 to 240 atoms): 93 to 2,563 s each on 16 vCPUs (Intel Xeon).", "r²SCAN+rVV10 single point of a slab in our DFT code (240 atoms): 478 s on 60 vCPUs (Intel Xeon).", "r²SCAN+rVV10 single point of a slab in our DFT code, 2 runs (60 to 180 atoms): 106 to 229 s each on 16 vCPUs (Intel Xeon)."]}